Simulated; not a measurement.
{"material": "amorphous Al₆₃Si₂₈Y₉ oxide", "family": "silicate, aluminate and oxynitride glasses", "design": {"Al": 63, "Mg": 0, "Sr": 0, "La": 0, "Y": 9, "Sc": 0, "Ta": 0, "Ti": 0, "nitrogen": 0}, "nominal_atomic_percent": {"Al": 23.86, "Si": 10.61, "Y": 3.41, "O": 62.12}, "method": "One small cell of this glass, which a learned potential quenched from the melt. r²SCAN in the DFT code relaxed the atoms without spin, in a cell whose volume the potential had set, and HSE06 was run on the result. A gap lies between a cell's highest filled and lowest empty levels at Γ, so tail and defect states count. The formation energy is from the elements' crystals and O₂ and N₂ molecules, with no correction. The quench is many orders of magnitude faster than any real melt's, and the glass has no hydrogen or pores, so a deposited film may be denser or lighter. This composition may crystallise or unmix when it is really melted.", "check_against_measurements": "None of these values has been checked against measurements.", "atoms_in_the_cell": {"Al": 20, "O": 51, "Si": 9, "Y": 2}, "shows_crystalline_order": false, "formation_energy_ev_per_atom": -3.105, "r2scan_gap_ev": 4.332, "hse06_gap_ev": 5.452, "relaxation": {"converged": true, "steps": 5, "energy_change_ev": -0.082, "largest_force_left_ev_per_angstrom": 0.051}, "structure_from_the_learned_potential": {"cubic_cell_side_angstrom": 10.085, "positions_angstrom": {"Al": [[3.244, 7.809, 1.201], [1.474, 3.007, 9.976], [3.447, 3.522, 2.786], [6.492, 1.981, 2.193], [6.99, 7.435, 5.132], [5.935, 0.346, 4.87], [2.89, 1.182, 4.874], [5.603, 5.613, 0.789], [7.755, 4.966, 6.383], [4.545, 2.836, 0.21], [4.116, 1.484, 7.267], [2.164, 5.483, 1.077], [8.876, 2.39, 4.644], [6.173, 4.426, 3.561], [3.416, 5.444, 5.302], [5.399, 8.954, 2.88], [7.218, 0.927, 9.806], [8.278, 6.492, 2.74], [0.131, 8.116, 0.723], [4.841, 4.064, 7.921]], "O": [[8.248, 7.789, 3.963], [3.79, 2.611, 8.652], [2.764, 2.184, 3.558], [7.244, 2.933, 3.583], [3.667, 8.527, 2.777], [0.878, 2.859, 8.221], [4.52, 1.063, 5.485], [2.97, 3.183, 0.96], [2.28, 8.118, 7.812], [9.36, 1.103, 3.415], [5.282, 4.367, 9.678], [0.885, 0.278, 8.151], [7.767, 1.679, 8.365], [3.578, 4.847, 6.957], [0.016, 8.052, 9.097], [0.018, 9.648, 1.547], [2.287, 9.65, 4.742], [1.636, 5.218, 5.175], [6.092, 8.092, 1.585], [5.76, 1.577, 0.465], [4.355, 9.946, 7.808], [9.257, 5.423, 7.034], [6.64, 6.718, 9.616], [7.056, 7.539, 6.876], [5.88, 0.549, 3.078], [8.583, 7.407, 1.174], [4.416, 4.569, 4.102], [7.953, 3.229, 6.111], [6.752, 5.568, 2.203], [4.688, 7.319, 8.084], [6.979, 5.611, 4.848], [6.298, 5.197, 7.484], [5.207, 3.37, 2.111], [8.037, 1.379, 1.264], [2.406, 1.701, 6.516], [0.026, 8.509, 6.453], [1.596, 7.191, 1.089], [2.017, 4.754, 2.695], [10.067, 3.549, 4.251], [9.937, 1.457, 5.954], [3.552, 7.166, 5.017], [1.242, 7.705, 3.658], [5.836, 8.66, 4.578], [5.658, 2.599, 7.142], [3.637, 8.814, 9.999], [7.375, 9.301, 9.664], [9.754, 5.686, 2.973], [3.909, 6.137, 1.125], [1.397, 4.792, 9.774], [7.287, 0.851, 5.801], [0.42, 2.147, 0.98]], "Si": [[0.734, 8.748, 7.852], [7.221, 8.007, 0.449], [7.19, 2.032, 6.927], [2.677, 8.176, 4.147], [6.181, 6.774, 7.967], [0.885, 1.583, 7.179], [0.748, 4.853, 3.813], [3.727, 8.616, 8.41], [9.604, 1.094, 1.778]], "Y": [[9.978, 9.208, 4.484], [1.122, 5.118, 7.517]]}}, "structure_relaxed_by_dft": {"cubic_cell_side_angstrom": 10.085, "positions_angstrom": {"Al": [[3.259, 7.817, 1.203], [1.455, 3.025, 9.976], [3.439, 3.499, 2.783], [6.491, 1.98, 2.187], [6.991, 7.427, 5.131], [5.925, 0.348, 4.884], [2.885, 1.182, 4.872], [5.601, 5.587, 0.794], [7.755, 4.958, 6.375], [4.537, 2.827, 0.22], [4.099, 1.491, 7.264], [2.158, 5.48, 1.082], [8.903, 2.383, 4.641], [6.156, 4.405, 3.561], [3.41, 5.433, 5.306], [5.404, 8.964, 2.882], [7.221, 0.933, 9.807], [8.28, 6.486, 2.733], [0.141, 8.124, 0.719], [4.826, 4.059, 7.926]], "O": [[8.232, 7.79, 3.947], [3.794, 2.609, 8.66], [2.758, 2.151, 3.532], [7.248, 2.93, 3.574], [3.674, 8.532, 2.782], [0.861, 2.865, 8.219], [4.517, 1.082, 5.485], [2.969, 3.2, 0.958], [2.278, 8.136, 7.819], [9.382, 1.103, 3.414], [5.289, 4.349, 9.682], [0.901, 0.284, 8.149], [7.768, 1.678, 8.361], [3.559, 4.836, 6.961], [0.013, 8.073, 9.099], [0.027, 9.649, 1.542], [2.304, 9.638, 4.775], [1.625, 5.246, 5.182], [6.096, 8.102, 1.586], [5.755, 1.565, 0.47], [4.347, 9.955, 7.804], [9.243, 5.456, 7.001], [6.625, 6.727, 9.614], [7.066, 7.543, 6.872], [5.874, 0.559, 3.093], [8.578, 7.417, 1.168], [4.406, 4.537, 4.111], [7.962, 3.222, 6.118], [6.746, 5.558, 2.205], [4.687, 7.33, 8.076], [6.966, 5.598, 4.852], [6.281, 5.21, 7.477], [5.21, 3.367, 2.105], [8.042, 1.365, 1.266], [2.404, 1.718, 6.512], [0.033, 8.49, 6.456], [1.615, 7.198, 1.079], [2.023, 4.752, 2.703], [10.083, 3.552, 4.258], [9.951, 1.447, 5.95], [3.571, 7.15, 5.012], [1.255, 7.703, 3.675], [5.834, 8.661, 4.582], [5.656, 2.602, 7.14], [3.661, 8.825, 10.003], [7.375, 9.299, 9.648], [9.746, 5.677, 2.967], [3.919, 6.138, 1.12], [1.379, 4.804, 9.778], [7.276, 0.846, 5.811], [0.424, 2.144, 0.98]], "Si": [[0.736, 8.766, 7.847], [7.222, 8.013, 0.438], [7.187, 2.034, 6.928], [2.683, 8.174, 4.166], [6.177, 6.784, 7.954], [0.889, 1.587, 7.183], [0.758, 4.858, 3.82], [3.725, 8.625, 8.405], [9.613, 1.091, 1.785]], "Y": [[10.003, 9.202, 4.496], [1.096, 5.098, 7.502]]}}, "run_times": ["a learned potential's quench at 7 K/ps in LAMMPS, 4 melts to a run, 4 runs (399 to 401 atoms): 4,244 to 5,227 s each on 4 vCPUs (AMD EPYC).", "a learned potential's quench of 6 small cells in LAMMPS (79 atoms): 235 s on 4 vCPUs (AMD EPYC).", "r²SCAN relaxation, 6 runs (79 to 82 atoms): 13 to 37 s each on 16 vCPUs (AMD EPYC, Intel Xeon).", "r²SCAN single point, 6 runs (79 to 82 atoms): 8 to 15 s each on 16 vCPUs (AMD EPYC, Intel Xeon).", "HSE06 single point, 6 runs (79 to 82 atoms): 13 to 24 s each on 16 vCPUs (AMD EPYC, Intel Xeon)."]}